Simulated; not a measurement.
{"material": "Pca2₁ ZrO₂(110) on Cmc2₁ BaZnF₄(010)", "family": "junctions of semiconductors and insulators", "design": {"substrate": "BaZnF4", "film": "ZrO2 Pca2_1", "fit": 1}, "method": "One abrupt interface between two stoichiometric slabs in vacuum, at 0 K, with the film strained to the substrate. Indices are on the axes of each space group's standard setting. Each crystal was relaxed beforehand in r²SCAN+rVV10 in VASP. The learned potential PET-MAD ranked its faces and endings, and with D3 chose the arrangement, and but for magnetic metals and some other magnets set the film's thinning and inner displacements and each slab's far face, which DFT holds as they are. r²SCAN+rVV10 in our DFT code (PAW, 480 eV, dipole correction) relaxed up to 6 Å on each side of the interface, and the same atoms of each slab alone, for up to three pairs of endings. The values are those of the pair with the highest work of separation less the cost of its two cuts, which is the potential's less what the bare slabs gain in DFT. Band edges are those of the unstrained bulk crystals in HSE06, plus any spin–orbit shift from r²SCAN in VASP, lined up by the atoms' potentials in each slab's middle, and followed to the interface along any field there.", "check_against_measurements": {"summary": "The valence offsets were compared with published measurements on 103 pairs, whatever face was measured, and the conduction offsets on 40, many of them derived from measured gaps. They were 0.91 and 0.93 eV off (root mean square). Half of the valence offsets were within 0.38 eV, but 19 missed by over 1 eV, and the worst by 3.9 eV. Sorted afterwards, those with a face that is said to be made neutral by a partly filled plane, or with a warning of a field, did no better than predicting no change, and those with a gap of over 6 eV were about 1.2 eV off. The work and the dipole are unchecked. About a fifth of the library was added after this comparison: most of its magnets, ordered alloys and semimetals, every crystal of over 24 atoms, and those with Pr, Nd or a noble gas.", "properties": {"valence offset": {"bar": "missed, with a mean error in a change of 0.92 eV, against a bar of 0.35 and 1.76 for predicting no change", "least_change_taken_as_resolved": "0.95 eV"}, "conduction offset": {"bar": "missed, with a mean error in a change of 0.70 eV, against a bar of 0.35 and 1.42 for predicting no change", "least_change_taken_as_resolved": "0.95 eV"}}}, "known_limit": "Our DFT code often warns that a k-mesh, which is shifted off Γ, lacks the crystal's symmetry. For 107 bulk crystals with that warning, the HSE06 gaps were within 0.1 eV of VASP's. Its effect on the slabs is untested.", "warnings": ["Nothing tests how far the two crystals would react in time, or whether this interface could be grown. Other faces, endings or oxygen contents can give very different values."], "caution": "Some of these results are doubtful; see the notes after them.", "substrate": {"formula": "BaZnF4", "space_group": "Cmc2_1", "lattice_lengths_A": [4.213, 14.326, 5.765], "face": "(010)", "cells_in_the_ending": 1, "outer_planes_before_relaxing": "F, F at 0.4 Å, Ba at 0.8 Å, ZnF at 1.7 Å", "on_the_relaxed_bare_face": "each element's outermost atom lies at a depth of 0.0 Å for F, 0.9 Å for Ba and 1.4 Å for Zn", "hse06_gap_eV": 7.17, "r2scan_rvv10_gap_without_spin_orbit_coupling_eV": 5.39, "spin_orbit_coupling_included": true, "bare_ionisation_energy_eV": 9.11, "bare_electron_affinity_eV": 1.95}, "film": {"formula": "ZrO2", "space_group": "Pca2_1", "lattice_lengths_A": [5.272, 5.064, 5.085], "face": "(110)", "cells_in_the_ending": 1, "outer_planes_before_relaxing": "ZrO₃, Zr at 0.4 Å, O at 0.9 Å, O at 1.3 Å", "on_the_relaxed_bare_face": "each element's outermost atom lies at a depth of 0.0 Å for O and 0.4 Å for Zr", "note": "The lattice lengths are the unstrained crystal's, and the bare levels the strained film's.", "hse06_gap_eV": 5.5, "r2scan_rvv10_gap_without_spin_orbit_coupling_eV": 4.39, "spin_orbit_coupling_included": true, "bare_ionisation_energy_eV": 6.92, "bare_electron_affinity_eV": 1.42}, "fit": "2 cells of ZrO₂(110) on 3 of BaZnF₄(010), with [1-10] along [10-1], in 72.9 Å² and 228 atoms; the film is strained by +1.1% and −3.0% in the plane and +1.1% along its normal", "values": {"valence_offset_eV": 2.54, "conduction_offset_eV": 0.87, "work_of_separation_J_per_m2": 1.07, "shortest_distance_across_A": 2.16, "interface_dipole_eV": 0.35, "alignment": "staggered (type II), with the lower conduction edge in BaZnF₄ and the higher valence edge in ZrO₂"}, "standard_errors": {}, "definitions": {"valence_offset_eV": "The film's valence edge less the substrate's.", "conduction_offset_eV": "The film's conduction edge less the substrate's.", "work_of_separation_J_per_m2": "The energy to part the interface into two relaxed slabs, with the film still strained.", "shortest_distance_across_A": "The shortest distance between an atom of the substrate and one of the film.", "interface_dipole_eV": "How far joining raises the film's levels against the substrate's, from where a common vacuum level puts them."}, "search": ["the learned potential PET-MAD, with D3's dispersion, relaxed 32 placings of 2 pairs of endings, and has a work of separation of 1.15 J/m² for this one", "BaZnF₄ ends, before relaxing and in one cell of its face, in F, F at 0.4 Å, Ba at 0.8 Å, ZnF at 1.7 Å", "ZrO₂ ends, before relaxing and in one cell of its face, in ZrO₃, Zr at 0.4 Å, O at 0.9 Å, O at 1.3 Å"], "other_endings": ["in the same DFT with ZrO₂ ending in O, Zr₂O at 0.6 Å, O₂ at 0.9 Å, ZrO₃ at 2.4 Å, which ranks 0.06 J/m² behind: valence offset +2.13 eV, conduction offset +0.47 eV, dipole +0.09 eV and work of separation 1.04 J/m², with a bare ionisation energy of 7.07 eV for ZrO₂ and Zr–F nearest across (its joined cell's furthest atom, of Ba, moved 0.86 Å; less sure, for a field in a slab)"], "bonding": "shortest distance across 2.16 Å (Zr–F, the film's atom first); contacts within 1.17 times their covalent radii and 0.7 Å of both atoms' shortest: Zr–F 5.5 per nm² at 2.16–2.31 Å, O–Ba 6.9 per nm² at 2.68–3.19 Å", "structure": {"cell_A": [[4.213, 5.765, 0.0], [-8.426, 5.765, 0.0], [0.0, 0.0, 51.84]], "symbols": "F F Ba Zn F F F F Zn Ba F F F F Ba Zn F F F F Zn Ba F F F F Ba Zn F F F F Zn Ba F F F F Ba Zn F F F F Zn Ba F F F F Ba Zn F F F F Zn Ba F F F F Ba Zn F F F F Zn Ba F F F F Ba Zn F F F F Zn Ba F F F F Ba Zn F F F F Zn Ba F F F F Ba Zn F F F F Zn Ba F F O O O Zr Zr O O Zr Zr O O O O O O Zr Zr O O Zr Zr O O O O O O Zr Zr O O Zr Zr O O O O O O Zr Zr O O Zr Zr O O O O O O Zr Zr O O Zr Zr O O O O O O Zr Zr O O Zr Zr O O O O O O Zr Zr O O Zr Zr O O O O O O Zr Zr O O Zr Zr O O O O O O Zr Zr O O Zr Zr O O O O O O Zr Zr O O Zr Zr O O O", "substrate_atoms": 108, "positions_from_the_learned_potential_A": [[-6.32, 4.34, 6.58], [-2.11, 7.29, 7.0], [-4.22, 2.94, 7.52], [-6.32, 5.64, 8.01], [-4.21, 5.59, 8.27], [-2.11, 9.59, 9.1], [-2.11, 6.63, 9.76], [0.0, 8.41, 10.5], [-2.11, 8.44, 10.7], [-4.21, 5.75, 11.48], [-2.11, 10.0, 11.87], [-2.11, 7.24, 12.27], [-4.21, 10.12, 13.7], [-0.0, 7.12, 14.1], [-2.11, 8.64, 14.49], [-4.21, 5.56, 15.29], [-6.32, 5.52, 15.46], [-4.21, 3.7, 16.17], [-4.21, 6.58, 16.97], [-2.11, 8.4, 17.68], [-4.21, 8.44, 17.85], [-6.32, 5.75, 18.64], [-4.21, 4.24, 19.03], [-0.0, 7.24, 19.44], [-6.32, 4.36, 20.86], [-2.11, 7.12, 21.27], [-0.03, 8.58, 21.68], [-6.35, 5.58, 22.49], [-4.18, 5.5, 22.68], [-1.93, 9.67, 23.66], [-1.86, 7.0, 23.76], [-4.33, 8.49, 24.35], [-2.55, 8.33, 25.06], [4.1, 5.82, 26.25], [-2.42, 9.7, 26.48], [-2.51, 6.79, 26.19], [2.1, 4.34, 6.58], [-6.32, 7.29, 7.0], [-4.22, 8.71, 7.52], [2.11, 5.64, 8.01], [-4.21, 11.36, 8.27], [2.11, 3.82, 9.1], [-6.32, 6.63, 9.76], [-4.21, 8.41, 10.5], [-6.32, 8.44, 10.7], [-4.21, 11.52, 11.48], [2.11, 4.24, 11.87], [-6.32, 7.24, 12.27], [0.0, 4.36, 13.7], [-4.21, 7.12, 14.1], [-6.32, 8.64, 14.49], [-4.21, 11.32, 15.29], [2.11, 5.52, 15.46], [-4.21, 9.46, 16.17], [0.0, 0.81, 16.97], [-6.32, 8.4, 17.68], [0.0, 2.67, 17.85], [2.11, 5.75, 18.64], [-4.21, 10.0, 19.03], [-4.21, 7.24, 19.44], [2.11, 4.36, 20.86], [-6.32, 7.12, 21.27], [-4.22, 8.66, 21.59], [2.18, 5.55, 22.45], [-4.18, 11.25, 22.52], [1.91, 3.72, 23.3], [-6.36, 6.53, 24.28], [0.09, 2.46, 25.03], [-6.26, 8.42, 25.01], [-0.06, 5.85, 25.3], [2.0, 4.33, 25.92], [-5.35, 7.36, 26.6], [-2.11, 4.34, 6.58], [-2.11, 1.53, 7.0], [-0.0, 2.94, 7.52], [-2.11, 5.64, 8.01], [0.0, 5.59, 8.27], [-2.11, 3.82, 9.1], [2.11, 6.63, 9.76], [0.0, 2.65, 10.5], [-2.11, 2.68, 10.7], [-0.0, 5.75, 11.48], [-2.11, 4.24, 11.87], [-2.11, 1.48, 12.27], [-4.21, 4.36, 13.7], [-0.0, 1.35, 14.1], [-2.11, 2.87, 14.49], [-0.0, 5.56, 15.29], [-2.11, 5.52, 15.46], [-0.0, 3.7, 16.17], [0.0, 6.58, 16.97], [-2.11, 2.64, 17.68], [0.0, 8.44, 17.85], [-2.11, 5.75, 18.64], [-0.0, 4.24, 19.03], [-0.0, 1.48, 19.44], [-2.11, 4.36, 20.86], [2.11, 7.12, 21.27], [0.0, 2.9, 21.58], [-2.11, 5.58, 22.4], [0.06, 5.63, 22.52], [-1.88, 4.08, 23.72], [2.27, 6.7, 24.07], [-3.86, 2.7, 24.87], [-1.88, 2.65, 25.16], [-4.3, 5.12, 25.55], [-1.42, 4.1, 26.53], [1.8, 7.04, 26.61], [-4.08, 10.21, 45.26], [-4.72, 5.51, 45.22], [-1.84, 8.81, 45.06], [2.47, 3.86, 44.82], [0.1, 0.81, 44.77], [-6.38, 7.6, 44.76], [-3.46, 7.4, 43.84], [-2.98, 9.42, 43.45], [-5.18, 6.43, 43.44], [-7.28, 5.74, 43.12], [-5.13, 9.5, 43.03], [-5.11, 4.33, 43.02], [-6.05, 7.43, 41.61], [-2.73, 8.59, 41.57], [-3.89, 6.08, 41.45], [0.37, 1.03, 41.32], [2.33, 3.8, 41.17], [-4.34, 10.7, 40.71], [-5.58, 4.67, 40.26], [-5.03, 6.63, 39.72], [-3.01, 9.45, 39.59], [-5.12, 8.71, 39.46], [-7.18, 6.84, 39.38], [-2.94, 7.35, 39.35], [-3.87, 10.41, 37.9], [-4.79, 5.81, 37.88], [-1.69, 9.09, 37.79], [2.53, 4.02, 37.68], [0.35, 1.04, 37.54], [-6.37, 7.94, 37.01], [-3.39, 7.67, 36.57], [-2.84, 9.63, 36.03], [-5.03, 6.68, 35.9], [-7.15, 5.94, 35.77], [-4.99, 9.84, 35.69], [-4.96, 4.58, 35.66], [-5.89, 7.65, 34.21], [-2.6, 8.81, 34.19], [-3.72, 6.32, 34.1], [0.51, 1.25, 33.99], [2.54, 4.03, 33.85], [-4.18, 10.94, 33.32], [-5.4, 4.9, 32.88], [-4.87, 6.89, 32.37], [-2.84, 9.66, 32.24], [-4.95, 8.95, 32.09], [-7.02, 7.06, 32.02], [-2.77, 7.59, 31.96], [-3.66, 10.63, 30.55], [-4.56, 6.09, 30.53], [-1.52, 9.31, 30.43], [2.74, 4.26, 30.17], [0.49, 1.25, 30.12], [-6.18, 8.13, 29.73], [-3.08, 7.81, 28.95], [-2.63, 9.88, 28.76], [-4.93, 6.94, 28.66], [-6.97, 6.15, 28.48], [-4.63, 9.93, 28.35], [-4.78, 4.93, 28.25], [0.14, 7.32, 45.26], [-0.51, 2.63, 45.22], [2.37, 5.93, 45.06], [-1.75, 6.74, 44.82], [-4.11, 3.7, 44.77], [-2.17, 4.72, 44.76], [0.75, 4.52, 43.84], [1.23, 6.54, 43.45], [-0.96, 3.54, 43.44], [-3.07, 2.86, 43.12], [-0.92, 6.62, 43.03], [-0.9, 1.45, 43.02], [-1.84, 4.55, 41.61], [1.48, 5.7, 41.57], [0.33, 3.2, 41.45], [-3.84, 3.91, 41.32], [-1.88, 6.68, 41.17], [-0.13, 7.82, 40.71], [-1.37, 1.79, 40.26], [-0.82, 3.75, 39.72], [1.21, 6.57, 39.59], [-0.91, 5.82, 39.46], [-2.97, 3.96, 39.38], [1.27, 4.47, 39.35], [0.35, 7.53, 37.9], [-0.57, 2.93, 37.88], [2.52, 6.21, 37.79], [-1.68, 6.9, 37.68], [-3.86, 3.92, 37.54], [-2.16, 5.06, 37.01], [0.82, 4.79, 36.57], [1.37, 6.75, 36.03], [-0.81, 3.8, 35.9], [-2.93, 3.06, 35.77], [-0.78, 6.96, 35.69], [-0.75, 1.7, 35.66], [-1.67, 4.76, 34.21], [1.62, 5.93, 34.19], [0.5, 3.44, 34.1], [-3.7, 4.14, 33.99], [-1.67, 6.92, 33.85], [0.03, 8.06, 33.32], [-1.19, 2.02, 32.89], [-0.65, 4.0, 32.37], [1.38, 6.77, 32.24], [-0.74, 6.06, 32.12], [-2.8, 4.16, 32.03], [1.44, 4.7, 31.95], [0.51, 7.74, 30.57], [-0.34, 3.17, 30.53], [2.67, 6.41, 30.43], [-1.49, 7.11, 30.2], [-3.71, 4.16, 30.16], [-1.93, 5.22, 29.78], [1.14, 4.87, 28.86], [1.46, 7.03, 28.78], [-0.73, 3.95, 28.68], [-2.77, 3.28, 28.6], [-0.49, 6.92, 28.36], [-0.58, 1.95, 28.31]], "relaxed_positions_A": [[-6.32, 4.34, 6.58], [-2.11, 7.29, 7.0], [-4.22, 2.94, 7.52], [-6.32, 5.64, 8.01], [-4.21, 5.59, 8.27], [-2.11, 9.59, 9.1], [-2.11, 6.63, 9.76], [0.0, 8.41, 10.5], [-2.11, 8.44, 10.7], [-4.21, 5.75, 11.48], [-2.11, 10.0, 11.87], [-2.11, 7.24, 12.27], [-4.21, 10.12, 13.7], [0.0, 7.12, 14.1], [-2.11, 8.64, 14.49], [-4.21, 5.56, 15.29], [-6.32, 5.52, 15.46], [-4.21, 3.7, 16.17], [-4.21, 6.58, 16.97], [-2.11, 8.4, 17.68], [-4.21, 8.44, 17.85], [-6.32, 5.75, 18.64], [-4.21, 4.24, 19.03], [0.0, 7.24, 19.44], [-6.32, 4.36, 20.86], [-2.11, 7.12, 21.27], [-0.03, 8.57, 21.73], [-6.34, 5.59, 22.5], [-4.18, 5.51, 22.66], [-1.94, 9.66, 23.63], [-1.84, 7.01, 23.75], [-4.34, 8.47, 24.33], [-2.56, 8.33, 25.05], [4.11, 5.85, 26.28], [-2.42, 9.7, 26.46], [-2.51, 6.79, 26.18], [2.1, 4.34, 6.58], [-6.32, 7.29, 7.0], [-4.22, 8.71, 7.52], [2.11, 5.64, 8.01], [-4.21, 11.36, 8.27], [2.11, 3.82, 9.1], [-6.32, 6.63, 9.76], [-4.21, 8.41, 10.5], [-6.32, 8.44, 10.7], [-4.21, 11.52, 11.48], [2.11, 4.24, 11.87], [-6.32, 7.24, 12.27], [0.0, 4.36, 13.7], [-4.21, 7.12, 14.1], [-6.32, 8.64, 14.49], [-4.21, 11.32, 15.29], [2.11, 5.52, 15.46], [-4.21, 9.46, 16.17], [0.0, 0.81, 16.97], [-6.32, 8.4, 17.68], [0.0, 2.67, 17.85], [2.11, 5.75, 18.64], [-4.21, 10.0, 19.03], [-4.21, 7.24, 19.44], [2.11, 4.36, 20.86], [-6.32, 7.12, 21.27], [-4.22, 8.66, 21.62], [2.18, 5.55, 22.45], [-4.18, 11.27, 22.48], [1.93, 3.7, 23.29], [-6.37, 6.52, 24.28], [0.1, 2.48, 24.99], [-6.25, 8.42, 25.02], [-0.06, 5.85, 25.33], [2.01, 4.35, 25.89], [-5.37, 7.37, 26.58], [-2.11, 4.34, 6.58], [-2.11, 1.53, 7.0], [-0.0, 2.94, 7.52], [-2.11, 5.64, 8.01], [0.0, 5.59, 8.27], [-2.11, 3.82, 9.1], [2.11, 6.63, 9.76], [0.0, 2.65, 10.5], [-2.11, 2.68, 10.7], [0.0, 5.75, 11.48], [-2.11, 4.24, 11.87], [-2.11, 1.48, 12.27], [-4.21, 4.36, 13.7], [0.0, 1.35, 14.1], [-2.11, 2.87, 14.49], [0.0, 5.56, 15.29], [-2.11, 5.52, 15.46], [0.0, 3.7, 16.17], [0.0, 6.58, 16.97], [-2.11, 2.64, 17.68], [0.0, 8.44, 17.85], [-2.11, 5.75, 18.64], [0.0, 4.24, 19.03], [0.0, 1.48, 19.44], [-2.11, 4.36, 20.86], [2.11, 7.12, 21.27], [0.0, 2.88, 21.63], [-2.11, 5.58, 22.4], [0.06, 5.62, 22.51], [-1.88, 4.05, 23.68], [2.27, 6.71, 24.05], [-3.87, 2.7, 24.82], [-1.88, 2.66, 25.15], [-4.3, 5.11, 25.59], [-1.46, 4.11, 26.5], [1.8, 7.06, 26.58], [-4.08, 10.2, 45.25], [-4.73, 5.5, 45.21], [-1.85, 8.81, 45.05], [2.46, 3.85, 44.8], [0.1, 0.81, 44.76], [-6.38, 7.6, 44.75], [-3.46, 7.4, 43.82], [-2.99, 9.42, 43.44], [-5.18, 6.42, 43.42], [-7.28, 5.74, 43.11], [-5.14, 9.49, 43.02], [-5.12, 4.32, 43.0], [-6.05, 7.42, 41.6], [-2.74, 8.58, 41.56], [-3.89, 6.07, 41.44], [0.37, 1.02, 41.31], [2.33, 3.79, 41.15], [-4.35, 10.69, 40.7], [-5.59, 4.66, 40.24], [-5.04, 6.63, 39.71], [-3.01, 9.44, 39.58], [-5.13, 8.7, 39.45], [-7.19, 6.84, 39.37], [-2.94, 7.34, 39.33], [-3.87, 10.4, 37.89], [-4.79, 5.81, 37.86], [-1.7, 9.08, 37.77], [2.53, 4.01, 37.66], [0.34, 1.03, 37.53], [-6.37, 7.93, 37.0], [-3.39, 7.66, 36.55], [-2.84, 9.62, 36.02], [-5.03, 6.67, 35.89], [-7.15, 5.93, 35.76], [-4.99, 9.84, 35.68], [-4.97, 4.58, 35.64], [-5.89, 7.64, 34.2], [-2.6, 8.8, 34.17], [-3.72, 6.31, 34.08], [0.5, 1.25, 33.97], [2.53, 4.03, 33.84], [-4.18, 10.93, 33.31], [-5.4, 4.89, 32.85], [-4.88, 6.88, 32.35], [-2.84, 9.66, 32.23], [-4.96, 8.94, 32.08], [-7.02, 7.05, 32.0], [-2.78, 7.58, 31.93], [-3.67, 10.62, 30.53], [-4.57, 6.09, 30.5], [-1.52, 9.3, 30.41], [2.72, 4.26, 30.17], [0.48, 1.25, 30.11], [-6.19, 8.13, 29.71], [-3.07, 7.8, 28.93], [-2.64, 9.88, 28.75], [-4.94, 6.95, 28.65], [-6.97, 6.15, 28.47], [-4.64, 9.91, 28.32], [-4.78, 4.95, 28.22], [0.13, 7.32, 45.25], [-0.51, 2.62, 45.21], [2.36, 5.92, 45.05], [-1.75, 6.73, 44.8], [-4.11, 3.69, 44.76], [-2.17, 4.71, 44.75], [0.75, 4.51, 43.82], [1.23, 6.53, 43.44], [-0.97, 3.54, 43.42], [-3.07, 2.85, 43.11], [-0.92, 6.61, 43.02], [-0.9, 1.44, 43.0], [-1.84, 4.54, 41.6], [1.47, 5.7, 41.56], [0.32, 3.19, 41.44], [-3.84, 3.91, 41.31], [-1.88, 6.67, 41.15], [-0.14, 7.81, 40.7], [-1.37, 1.78, 40.24], [-0.82, 3.74, 39.71], [1.2, 6.56, 39.58], [-0.92, 5.82, 39.45], [-2.97, 3.95, 39.37], [1.27, 4.46, 39.33], [0.34, 7.52, 37.89], [-0.58, 2.92, 37.86], [2.51, 6.2, 37.77], [-1.69, 6.9, 37.66], [-3.87, 3.91, 37.53], [-2.16, 5.05, 37.0], [0.82, 4.78, 36.55], [1.37, 6.74, 36.02], [-0.82, 3.79, 35.89], [-2.94, 3.05, 35.76], [-0.78, 6.95, 35.68], [-0.75, 1.7, 35.64], [-1.68, 4.76, 34.2], [1.61, 5.92, 34.17], [0.49, 3.43, 34.08], [-3.71, 4.13, 33.97], [-1.68, 6.91, 33.84], [0.03, 8.05, 33.31], [-1.19, 2.01, 32.86], [-0.65, 3.99, 32.36], [1.37, 6.77, 32.23], [-0.75, 6.05, 32.1], [-2.8, 4.15, 32.01], [1.43, 4.69, 31.93], [0.49, 7.73, 30.55], [-0.35, 3.18, 30.5], [2.66, 6.41, 30.41], [-1.5, 7.11, 30.19], [-3.72, 4.16, 30.15], [-1.94, 5.22, 29.76], [1.15, 4.86, 28.84], [1.45, 7.03, 28.76], [-0.74, 3.97, 28.66], [-2.78, 3.28, 28.58], [-0.49, 6.87, 28.32], [-0.58, 1.96, 28.28]], "largest_force_eV_per_A": 0.052}, "notes_on_the_results": {"warnings": ["The slab of ZrO₂ carries a field, by which its levels are put 0.16 eV higher at the interface than in its middle. The values are less sure for that."]}, "run_times": ["structure search with the learned potential PET-MAD and D3 (228 atoms): 717 s on 16 vCPUs (AMD EPYC).", "r²SCAN+rVV10 potentials and edges of a bulk crystal in our DFT code, 2 runs (12 atoms): 6 to 8 s each on 16 vCPUs (AMD EPYC, Intel Xeon).", "HSE06 band edges of a bulk crystal in our DFT code, 2 runs (12 atoms): 8 to 31 s each on 16 vCPUs (AMD EPYC, Intel Xeon).", "r²SCAN+rVV10 relaxation of a slab in our DFT code, 5 runs (108 to 228 atoms): 70 to 738 s each on 16 vCPUs (AMD EPYC, Intel Xeon).", "r²SCAN+rVV10 single point of a slab in our DFT code, 5 runs (108 to 228 atoms): 71 to 802 s each on 16 vCPUs (AMD EPYC, Intel Xeon)."]}